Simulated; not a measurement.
{"material": "Fm-3m Ir(111) on I-42m Ag₂BaGeS₄(110)", "family": "metals on semiconductors and insulators", "design": {"substrate": "Ag2BaGeS4", "film": "Ir", "fit": 1}, "method": "One abrupt interface between two stoichiometric slabs in vacuum, at 0 K, with the film strained to the substrate. Indices are on the axes of each space group's standard setting. Each crystal was relaxed beforehand in r²SCAN+rVV10 in VASP. The learned potential PET-MAD ranked its faces and endings, and with D3 chose the arrangement, and but for magnetic metals and some other magnets set the film's thinning and inner displacements and each slab's far face, which DFT holds as they are. r²SCAN+rVV10 in our DFT code (PAW, 480 eV, dipole correction) relaxed up to 6 Å on each side of the interface, and the same atoms of each slab alone, for up to three pairs of endings. The values are those of the pair with the highest work of separation less the cost of its two cuts, which is the potential's less what the bare slabs gain in DFT. Band edges are those of the unstrained bulk crystals in HSE06, plus any spin–orbit shift from r²SCAN in VASP, lined up by the atoms' potentials in each slab's middle, and followed to the interface along any field there.", "check_against_measurements": {"summary": "The barriers were compared with published measurements on 249 pairs, whatever face was measured and with a pair's two barriers related by its measured gap, and were 0.45 eV off for electrons and 0.53 for holes (root mean square), with the largest misses on wide gaps. Their differences between two substrates under one metal beat predicting none, though for electrons only narrowly without the gaps of over 5 eV, but those between two metals on one substrate didn't: they were 0.44 eV off against 0.38, though 70% of those measured at 0.2 eV or more had the right sign. The works were compared with those of 62 pairs, mostly from liquid drops on ceramics or glass and then raised by 28% (the median by which the solid metals' calculated surface energies exceed their liquids' measured surface tensions), and were 0.76 J/m² too high on average, most of all on nitrides, SiC and diamond, and their differences were worse than predicting none (1.04 against 0.54 J/m²). The dipole is unchecked. Where two metals' barriers were calculated to differ by 0.65 eV or more, the measured difference was typically a third of that, so a ranking of metals is the calculation's, and may not hold in real contacts. The 25 electron barriers that were calculated at 0.6 eV or less, with 1.5 eV or more for holes, were 0.5 eV too low on average. About a fifth of the library was added after this comparison: most of its magnets, ordered alloys and semimetals, every crystal of over 24 atoms, and those with Pr, Nd or a noble gas. Eleven electron barriers with those metals, seven of them Cr's, were then 0.77 eV off, or 0.43 without Cr on BN, which was 2.2 eV too low. Three more were stopped unfinished.", "properties": {"electron barrier": {"bar": "missed, with an error in a change of substrate of 0.63 eV, against a bar of 0.40 and 1.31 for predicting no change", "least_change_taken_as_resolved": "0.65 eV"}, "hole barrier": {"bar": "missed, with an error in a change of substrate of 0.80 eV, against a bar of 0.40 and 1.71 for predicting no change", "least_change_taken_as_resolved": "0.8 eV"}}, "failed": {"a barrier's change between two metals on one substrate": "an error of 0.44 eV, against a bar of 0.40 and 0.38 for predicting no change", "work of separation": "an error in a change of 1.04 J/m², against a bar of 0.45 and 0.54 for predicting no change"}}, "known_limit": "Against measurements of liquid metals on crystals with a gap, this method's works of separation did worse than predicting no change. They are those of ideal, clean faces, and can be many times the measured ones, above all on diamond, SiC and nitrides. Our DFT code often warns that a k-mesh, which is shifted off Γ, lacks the crystal's symmetry. For 107 bulk crystals with that warning, the HSE06 gaps were within 0.1 eV of VASP's. Its effect on the slabs is untested.", "warnings": ["Nothing tests how far the two crystals would react in time, or whether this interface could be grown. Other faces, endings or oxygen contents can give very different values."], "caution": "Some of these results are doubtful; see the notes after them.", "substrate": {"formula": "Ag2BaGeS4", "space_group": "I-42m", "lattice_lengths_A": [6.813, 6.813, 8.001], "face": "(110)", "cells_in_the_ending": 1, "outer_planes_before_relaxing": "Ag, S at 0.6 Å, BaGeS₂ at 2.4 Å (the cut goes through a plane of Ag₂, and leaves it partly filled, with Ag)", "on_the_relaxed_bare_face": "each element's outermost atom lies at a depth of 0.0 Å for S, 0.1 Å for Ag, 1.8 Å for Ge and 2.0 Å for Ba", "hse06_gap_eV": 1.63, "r2scan_rvv10_gap_without_spin_orbit_coupling_eV": 0.98, "spin_orbit_coupling_included": true, "bare_ionisation_energy_eV": 4.81, "bare_electron_affinity_eV": 3.19}, "film": {"formula": "Ir", "space_group": "Fm-3m", "lattice_lengths_A": [3.833, 3.833, 3.833], "face": "(111)", "cells_in_the_ending": 1, "outer_planes_before_relaxing": "Ir, Ir at 2.2 Å", "note": "The lattice lengths are the unstrained crystal's, and the bare levels the strained film's.", "bare_work_function_eV": 5.61}, "fit": "12 cells of Ir(111) on 2 of Ag₂BaGeS₄(110), with [01-1] along [001], in 77.1 Å² and 152 atoms; the film is strained by +2.6% and −1.6% in the plane and −0.1% along its normal", "values": {"electron_barrier_eV": 0.94, "hole_barrier_eV": 0.68, "work_of_separation_J_per_m2": 1.58, "shortest_distance_across_A": 2.31, "interface_dipole_eV": 1.48}, "standard_errors": {}, "definitions": {"electron_barrier_eV": "The substrate's conduction edge less the Fermi level.", "hole_barrier_eV": "The Fermi level less the substrate's valence edge.", "work_of_separation_J_per_m2": "The energy to part the interface into two relaxed slabs, with the film still strained.", "shortest_distance_across_A": "The shortest distance between an atom of the substrate and one of the film.", "interface_dipole_eV": "How far joining raises the film's levels against the substrate's, from where a common vacuum level puts them."}, "search": ["the learned potential PET-MAD, with D3's dispersion, relaxed 32 placings, and has a work of separation of 1.60 J/m² for this one", "Ag₂BaGeS₄ ends, before relaxing and in one cell of its face, in Ag, S at 0.6 Å, BaGeS₂ at 2.4 Å (the cut goes through a plane of Ag₂, and leaves it partly filled, with Ag)"], "other_endings": [], "bonding": "shortest distance across 2.31 Å (Ir–S, the film's atom first); contacts within 1.17 times their covalent radii and 0.7 Å of both atoms' shortest: Ir–S 7.8 per nm² at 2.31–2.45 Å, Ir–Ag 7.8 per nm² at 2.63–2.77 Å, Ir–Ba 2.6 per nm² at 3.53–4.07 Å", "structure": {"cell_A": [[5.112, 6.155, 0.0], [-7.412, 6.155, 0.0], [0.0, 0.0, 50.4]], "symbols": "Ag S Ba Ge S S S Ag Ag S Ba Ge S S S Ag Ag S Ba Ge S S S Ag Ag S Ba Ge S S S Ag Ag S Ba Ge S S S Ag Ag S Ba Ge S S S Ag Ag S Ba Ge S S S Ag Ag S Ba Ge S S S Ag Ag S Ba Ge S S S Ag Ag S Ba Ge S S S Ag Ir Ir Ir Ir Ir Ir Ir Ir Ir Ir Ir Ir Ir Ir Ir Ir Ir Ir Ir Ir Ir Ir Ir Ir Ir Ir Ir Ir Ir Ir Ir Ir Ir Ir Ir Ir Ir Ir Ir Ir Ir Ir Ir Ir Ir Ir Ir Ir Ir Ir Ir Ir Ir Ir Ir Ir Ir Ir Ir Ir Ir Ir Ir Ir Ir Ir Ir Ir Ir Ir Ir Ir", "substrate_atoms": 80, "positions_from_the_learned_potential_A": [[1.85, 6.5, 7.36], [1.58, 2.25, 7.21], [-2.24, 12.25, 9.22], [-4.86, 9.14, 9.06], [2.07, 5.14, 9.28], [-2.66, 8.95, 9.04], [-5.67, 8.23, 10.94], [-0.88, 2.73, 11.49], [-4.02, 6.48, 11.63], [-3.09, 11.31, 12.14], [-4.86, 9.23, 13.95], [0.0, 0.0, 13.95], [-1.76, 8.29, 13.95], [1.06, 5.95, 13.95], [-3.1, 11.35, 15.78], [-4.28, 6.16, 16.36], [-0.57, 3.08, 16.36], [1.76, 2.12, 16.94], [0.0, 0.0, 18.77], [-4.86, 9.23, 18.77], [1.95, 5.21, 18.77], [-2.65, 9.03, 18.77], [1.76, 2.12, 20.6], [-0.57, 3.08, 21.18], [-4.28, 6.16, 21.18], [-3.1, 11.35, 21.76], [2.56, 3.08, 23.59], [0.0, 0.0, 23.59], [-1.76, 8.29, 23.59], [1.06, 5.95, 23.59], [-3.06, 11.31, 25.41], [-3.98, 6.61, 25.79], [-0.89, 2.76, 26.09], [1.64, 2.03, 26.65], [-2.28, 12.15, 28.42], [2.52, 3.08, 28.4], [1.84, 5.18, 28.22], [-2.71, 8.98, 28.44], [1.59, 2.26, 30.47], [2.42, 6.75, 30.0], [-4.41, 6.5, 7.36], [0.43, 8.4, 7.21], [-1.09, 6.09, 9.22], [1.4, 9.14, 9.06], [-4.19, 5.14, 9.28], [-1.51, 2.8, 9.04], [0.59, 8.23, 10.94], [-2.03, 8.88, 11.49], [2.24, 6.48, 11.63], [-1.94, 5.16, 12.14], [-3.71, 3.08, 13.95], [-1.15, 6.16, 13.95], [-0.61, 2.13, 13.95], [-5.21, 5.95, 13.95], [-1.95, 5.19, 15.78], [1.98, 6.16, 16.36], [-1.72, 9.23, 16.36], [0.61, 8.27, 16.94], [-1.15, 6.16, 18.77], [-3.71, 3.08, 18.77], [-4.31, 5.21, 18.77], [-1.5, 2.87, 18.77], [0.61, 8.27, 20.6], [-1.72, 9.23, 21.18], [1.98, 6.16, 21.18], [-1.95, 5.19, 21.76], [-3.71, 3.08, 23.59], [-1.15, 6.16, 23.59], [-0.61, 2.13, 23.59], [-5.21, 5.95, 23.59], [-1.91, 5.18, 25.43], [2.25, 6.41, 25.89], [-2.01, 8.85, 26.04], [0.44, 7.96, 26.66], [-1.25, 5.99, 28.8], [1.25, 9.12, 28.35], [-4.38, 5.08, 27.83], [-1.64, 2.72, 28.52], [-0.05, 8.78, 30.51], [-4.46, 5.85, 30.04], [-1.26, 9.82, 43.19], [-0.04, 8.8, 41.03], [-4.93, 4.19, 38.84], [-1.29, 9.85, 36.62], [-0.09, 8.83, 34.44], [-4.94, 4.21, 32.19], [2.45, 6.74, 43.19], [3.67, 5.72, 41.03], [-1.22, 1.12, 38.84], [2.42, 6.77, 36.6], [3.64, 5.75, 34.44], [-1.25, 1.13, 32.27], [3.45, 4.17, 43.19], [-2.74, 9.31, 41.03], [-2.52, 10.86, 38.84], [3.41, 4.2, 36.6], [-2.79, 9.33, 34.39], [-2.61, 10.91, 32.25], [-2.96, 7.76, 43.19], [-1.74, 6.75, 41.03], [-1.52, 8.3, 38.84], [-3.0, 7.8, 36.6], [-1.76, 6.78, 34.45], [-1.6, 8.29, 32.22], [-0.26, 7.25, 43.19], [0.96, 6.24, 41.03], [1.18, 7.79, 38.84], [-0.29, 7.28, 36.61], [0.93, 6.27, 34.42], [1.16, 7.79, 32.18], [0.74, 4.69, 43.19], [1.96, 3.67, 41.03], [2.18, 5.22, 38.84], [0.7, 4.7, 36.6], [1.93, 3.69, 34.41], [2.16, 5.25, 32.28], [1.74, 2.12, 43.19], [-4.45, 7.26, 41.03], [-4.23, 8.81, 38.84], [1.71, 2.14, 36.61], [-4.49, 7.3, 34.4], [-4.23, 8.85, 32.16], [-4.67, 5.71, 43.19], [-3.45, 4.7, 41.03], [-3.23, 6.25, 38.84], [-4.71, 5.74, 36.58], [-3.48, 4.72, 34.41], [-3.2, 6.26, 32.3], [-1.96, 5.2, 43.19], [-0.74, 4.18, 41.03], [-0.52, 5.73, 38.84], [-2.01, 5.24, 36.63], [-0.77, 4.2, 34.42], [-0.56, 5.73, 32.27], [-0.96, 2.64, 43.19], [0.26, 1.62, 41.03], [0.48, 3.17, 38.84], [-0.99, 2.67, 36.61], [0.23, 1.65, 34.42], [0.4, 3.25, 32.2], [0.04, 0.07, 43.19], [-6.15, 5.21, 41.03], [-5.93, 6.76, 38.84], [0.0, 0.1, 36.6], [-6.17, 5.24, 34.37], [-6.0, 6.73, 32.16], [-3.67, 3.15, 43.19], [-2.45, 2.13, 41.03], [-2.22, 3.68, 38.84], [-3.7, 3.18, 36.6], [-2.49, 2.16, 34.41], [-2.22, 3.72, 32.24]], "relaxed_positions_A": [[1.85, 6.5, 7.36], [1.58, 2.25, 7.21], [-2.24, 12.25, 9.22], [-4.86, 9.14, 9.06], [2.07, 5.14, 9.28], [-2.66, 8.95, 9.04], [-5.67, 8.23, 10.94], [-0.88, 2.73, 11.49], [-4.02, 6.48, 11.63], [-3.09, 11.31, 12.14], [-4.86, 9.23, 13.95], [0.0, 0.0, 13.95], [-1.76, 8.29, 13.95], [1.06, 5.95, 13.95], [-3.1, 11.35, 15.78], [-4.28, 6.16, 16.36], [-0.57, 3.08, 16.36], [1.76, 2.12, 16.94], [0.0, 0.0, 18.77], [-4.86, 9.23, 18.77], [1.95, 5.21, 18.77], [-2.65, 9.03, 18.77], [1.76, 2.12, 20.6], [-0.57, 3.08, 21.18], [-4.28, 6.16, 21.18], [-3.1, 11.35, 21.76], [2.56, 3.08, 23.59], [0.0, 0.0, 23.59], [-1.76, 8.29, 23.59], [1.06, 5.95, 23.59], [-3.07, 11.31, 25.4], [-3.99, 6.64, 25.78], [-0.9, 2.8, 26.08], [1.62, 2.05, 26.65], [-2.29, 12.12, 28.39], [2.51, 3.1, 28.39], [1.83, 5.19, 28.2], [-2.72, 8.96, 28.44], [1.61, 2.28, 30.47], [2.44, 6.73, 30.02], [-4.41, 6.5, 7.36], [0.43, 8.4, 7.21], [-1.09, 6.09, 9.22], [1.4, 9.14, 9.06], [-4.19, 5.14, 9.28], [-1.51, 2.8, 9.04], [0.59, 8.23, 10.94], [-2.03, 8.88, 11.49], [2.24, 6.48, 11.63], [-1.94, 5.16, 12.14], [-3.71, 3.08, 13.95], [-1.15, 6.16, 13.95], [-0.61, 2.13, 13.95], [-5.21, 5.95, 13.95], [-1.95, 5.19, 15.78], [1.98, 6.16, 16.36], [-1.72, 9.23, 16.36], [0.61, 8.27, 16.94], [-1.15, 6.16, 18.77], [-3.71, 3.08, 18.77], [-4.31, 5.21, 18.77], [-1.5, 2.87, 18.77], [0.61, 8.27, 20.6], [-1.72, 9.23, 21.18], [1.98, 6.16, 21.18], [-1.95, 5.19, 21.76], [-3.71, 3.08, 23.59], [-1.15, 6.16, 23.59], [-0.61, 2.13, 23.59], [-5.21, 5.95, 23.59], [-1.91, 5.19, 25.43], [2.2, 6.39, 25.89], [-2.0, 8.85, 26.06], [0.44, 7.99, 26.67], [-1.25, 5.99, 28.82], [1.27, 9.17, 28.35], [-4.34, 5.12, 27.84], [-1.63, 2.7, 28.52], [-0.01, 8.79, 30.46], [-4.52, 5.87, 30.05], [-1.25, 9.8, 43.2], [-0.03, 8.79, 41.04], [-4.92, 4.18, 38.85], [-1.28, 9.83, 36.64], [-0.08, 8.82, 34.46], [-4.98, 4.2, 32.2], [2.46, 6.72, 43.2], [3.68, 5.71, 41.04], [-1.21, 1.1, 38.85], [2.42, 6.75, 36.63], [3.63, 5.74, 34.45], [-1.27, 1.14, 32.28], [3.46, 4.16, 43.2], [-2.73, 9.3, 41.04], [-2.51, 10.85, 38.85], [3.42, 4.19, 36.62], [-2.79, 9.32, 34.4], [-2.59, 10.9, 32.26], [-2.95, 7.75, 43.2], [-1.73, 6.74, 41.04], [-1.51, 8.28, 38.85], [-2.99, 7.79, 36.63], [-1.77, 6.77, 34.46], [-1.61, 8.29, 32.25], [-0.25, 7.24, 43.2], [0.97, 6.22, 41.04], [1.19, 7.77, 38.85], [-0.28, 7.26, 36.64], [0.93, 6.27, 34.43], [1.13, 7.8, 32.2], [0.75, 4.67, 43.2], [1.97, 3.66, 41.04], [2.19, 5.21, 38.85], [0.71, 4.69, 36.63], [1.93, 3.68, 34.44], [2.15, 5.26, 32.29], [1.75, 2.11, 43.2], [-4.44, 7.25, 41.04], [-4.22, 8.8, 38.85], [1.72, 2.13, 36.64], [-4.48, 7.28, 34.43], [-4.25, 8.85, 32.2], [-4.66, 5.7, 43.2], [-3.44, 4.68, 41.04], [-3.22, 6.23, 38.85], [-4.7, 5.73, 36.62], [-3.49, 4.71, 34.43], [-3.2, 6.26, 32.29], [-1.95, 5.19, 43.2], [-0.73, 4.17, 41.04], [-0.51, 5.72, 38.85], [-2.0, 5.22, 36.65], [-0.77, 4.19, 34.44], [-0.58, 5.73, 32.28], [-0.95, 2.62, 43.2], [0.27, 1.61, 41.04], [0.49, 3.15, 38.85], [-0.98, 2.65, 36.63], [0.24, 1.64, 34.44], [0.4, 3.23, 32.23], [0.05, 0.06, 43.2], [-6.14, 5.2, 41.04], [-5.92, 6.74, 38.85], [0.01, 0.09, 36.63], [-6.17, 5.23, 34.39], [-6.0, 6.75, 32.21], [-3.66, 3.13, 43.2], [-2.44, 2.12, 41.04], [-2.21, 3.67, 38.85], [-3.69, 3.17, 36.63], [-2.49, 2.15, 34.42], [-2.24, 3.71, 32.27]], "largest_force_eV_per_A": 0.039}, "notes_on_the_results": {"warnings": ["Ag₂BaGeS₄'s bare levels, and so the dipole, are those of its partly filled plane, and may be far from a real surface's. So may the line-up, where the crystals hardly bond."]}, "run_times": ["structure search with the learned potential PET-MAD and D3 (152 atoms): 320 s on 16 vCPUs (AMD EPYC).", "r²SCAN+rVV10 potentials and edges of a bulk crystal in our DFT code (8 atoms): 5 s on 16 vCPUs (AMD EPYC).", "HSE06 band edges of a bulk crystal in our DFT code (8 atoms): 12 s on 16 vCPUs (AMD EPYC).", "r²SCAN+rVV10 relaxation of a slab in our DFT code, 3 runs (72 to 152 atoms): 29 to 789 s each on 16 vCPUs (AMD EPYC, Intel Xeon).", "r²SCAN+rVV10 single point of a slab in our DFT code (152 atoms): 381 s on 60 vCPUs (Intel Xeon).", "r²SCAN+rVV10 single point of a slab in our DFT code, 2 runs (72 to 80 atoms): 74 to 298 s each on 16 vCPUs (Intel Xeon)."]}